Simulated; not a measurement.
{"property": "how strain changes a point defect's energies", "host": "zinc-blende GaP", "formula": "GaP", "defect": "Re on a site of Ga", "symbol": "Re_Ga", "method": "Plane-wave PAW DFT, in a supercell of 256 sites with one k-point away from Γ, Gaussian smearing of 0.01 eV and no symmetry, at 0 K and without vibrations, dispersion or spin–orbit coupling. Each charge starts from its own lowest site, structure and spin, which a search of many sites, rebonded shapes and random moves had found in r²SCAN and HSE06, without strain. HSE06 relaxed the atoms to 0.005 eV/Å without strain, and to 0.01 at each strain of the series. DD-r²SCAN and r²SCAN each moved the atoms again, without strain. Each method has its own lattice and elastic constants, and its cutoff's middle is 390 eV in HSE06, 450 eV in DD-r²SCAN and 450 eV in r²SCAN. DD-r²SCAN is a dielectric-dependent global hybrid on r²SCAN, whose 10.7% of exact exchange is the inverse of r²SCAN's optical permittivity. G₀W₀ gives only the slope of the host's gap, on r²SCAN's orbitals and lattice and among 6×6×6 k-points. Each relaxed cell was searched for lower electronic states, with an open shell's net spin held. A strained one starts from the unstrained structure and magnetic order, so another form may come lower under strain. Dipoles come from the stress less the perfect supercell's, averaged over the defect's own symmetry. Charged formation energies have Kumagai and Oba's correction, with r²SCAN's static permittivity and its slope in the strain. Their dipoles take the band edge's own slope, in place of the program's estimated offset.", "known_error": "Against measurements, and as a share of their mean size, HSE06 missed the volumes of 12 dopants in Si, Ge, GaAs and diamond by 20% on average, the pressure shifts of 16 levels in Si, Ge, GaAs and InP by 19%, and the traceless dipoles of 6 defects in Si and diamond by 26%, with every clear sign right. Most of those levels' shifts are largely the band's own. No other host was checked, and so no oxide or nitride.", "definitions": "Strain and stress are positive in tension. The conventional cell's a lies along x and its b in the plane of x and y, and tensors are listed as xx, yy, zz, yz, xz and xy. The elastic dipole is minus the formation energy's slope in the strain, with the atoms' chemical potentials fixed. The relaxation volume is that energy's slope in the pressure, where 1 Å³ is 6.24 meV/GPa. It's the crystal's change of volume at a fixed number of sites. An atom's listed neighbours are only its nearest, and may leave out bonds that are over about a tenth longer. A charged defect's values depend on where its electrons go, and have the Fermi level tied to the valence band's top unless they name the conduction band. Where a strain splits either edge, dipoles and slopes take its mean, while the series takes the highest valence state and the lowest conduction one. Under biaxial strain the crystal is a film on the named plane with a free face, and under uniaxial stress a bar along the named direction with free sides, both by linear elasticity. Slopes are for the printed orientation under each equivalent plane or direction. The series takes at each sign the one that lowers the energy most, as if the defect could turn. Each charge is oriented and turned by itself, so the difference of two charges' printed slopes needn't be a level's.", "notes": ["At a biaxial strain of +2% in HSE06, the charge +1 may have changed its form, as its energy is 19 meV lower than the stresses account for.", "At some strains the program doubted the state or energy of the charge +1 (changed_orbitals)."], "host_crystal": {"space_group": "F-43m", "gap_under_pressure_meV_per_GPa": {"G₀W₀": -13.3}}, "states": [{"charge": 1, "net_spin_μB": 1}, {"charge": 0, "net_spin_μB": 0}, {"charge": -1, "net_spin_μB": 1}], "levels": [{"transition": "(+1/0)"}, {"transition": "(0/-1)"}], "agreement_of_the_methods": "Each of the defect's volumes and slopes has 3 methods. Of the 11 that aren't close to zero, they agree on every sign, and their range is a median 19% of the largest size. They agree on the order of the charges' volumes.", "run_times": ["HSE06 relaxation and search for lower states of the perfect supercell, in the DFT code (256 atoms): 56 s on one H200.", "HSE06 relaxation and search for lower states, in the DFT code, 4 runs (256 atoms): 69 to 255 s each on one H100.", "HSE06 relaxations and searches for lower states under strain of the perfect supercell, in the DFT code, 3 runs (256 atoms): 96 to 100 s each on one H200.", "HSE06 relaxations and searches for lower states under strain of the perfect supercell, in the DFT code (256 atoms): 179 s on one H100.", "HSE06 relaxations and searches for lower states under strain, in the DFT code, 3 runs (256 atoms): 511 to 1,530 s each on one H100.", "DD-r²SCAN relaxation and search for lower states of the perfect supercell, in the DFT code (256 atoms): 72 s on one H100.", "DD-r²SCAN relaxation and search for lower states, in the DFT code, 3 runs (256 atoms): 99 to 249 s each on one H100.", "r²SCAN relaxation and search for lower states of the perfect supercell, in the DFT code (256 atoms): 176 s on 32 vCPUs (AMD EPYC).", "r²SCAN relaxation and search for lower states, in the DFT code, 3 runs (256 atoms): 492 to 1,036 s each on 32 vCPUs (AMD EPYC 9755)."]}